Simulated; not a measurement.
{"material": "amorphous Mg₄₆Si₂₉Al₁₄Ta₁₁ oxide", "family": "silicate, aluminate and oxynitride glasses", "design": {"Al": 14, "Mg": 46, "Sr": 0, "La": 0, "Y": 0, "Sc": 0, "Ta": 11, "Ti": 0, "nitrogen": 0}, "nominal_atomic_percent": {"Mg": 18.22, "Si": 11.48, "Al": 5.54, "Ta": 4.36, "O": 60.4}, "method": "One small cell of this glass, which a learned potential quenched from the melt. r²SCAN in the DFT code relaxed the atoms without spin, in a cell whose volume the potential had set, and HSE06 was run on the result. A gap lies between a cell's highest filled and lowest empty levels at Γ, so tail and defect states count. The formation energy is from the elements' crystals and O₂ and N₂ molecules, with no correction. The quench is many orders of magnitude faster than any real melt's, and the glass has no hydrogen or pores, so a deposited film may be denser or lighter. This composition may crystallise or unmix when it is really melted.", "check_against_measurements": "None of these values has been checked against measurements.", "atoms_in_the_cell": {"Al": 5, "Mg": 15, "O": 48, "Si": 9, "Ta": 3}, "shows_crystalline_order": false, "formation_energy_ev_per_atom": -2.944, "r2scan_gap_ev": 4.017, "hse06_gap_ev": 5.18, "relaxation": {"converged": true, "steps": 6, "energy_change_ev": -0.11, "largest_force_left_ev_per_angstrom": 0.049}, "structure_from_the_learned_potential": {"cubic_cell_side_angstrom": 9.973, "positions_angstrom": {"Al": [[5.329, 6.808, 4.754], [9.945, 7.144, 8.952], [0.393, 5.302, 1.61], [8.701, 0.761, 3.701], [9.434, 6.361, 5.953]], "Mg": [[7.497, 8.567, 4.569], [0.534, 9.228, 6.393], [5.783, 6.958, 9.9], [0.318, 7.501, 3.647], [0.633, 3.271, 9.39], [2.426, 0.171, 3.919], [5.826, 1.47, 3.876], [7.86, 3.774, 4.114], [4.314, 4.643, 9.17], [7.582, 1.401, 6.68], [7.955, 8.926, 1.031], [4.897, 4.649, 2.625], [2.137, 0.226, 0.642], [2.319, 5.113, 4.221], [7.306, 2.263, 1.16]], "O": [[9.145, 0.347, 7.507], [4.419, 6.081, 1.203], [5.729, 3.429, 4.318], [3.202, 3.761, 2.795], [8.769, 3.601, 8.582], [2.116, 1.337, 2.301], [6.061, 8.92, 0.324], [1.881, 8.51, 2.974], [3.748, 6.407, 8.645], [0.355, 0.796, 4.633], [0.283, 5.814, 0.007], [0.866, 3.583, 1.432], [4.097, 0.616, 0.048], [8.941, 6.394, 7.693], [8.255, 2.23, 2.883], [8.139, 5.167, 5.725], [1.72, 6.052, 2.444], [2.447, 9.349, 5.787], [8.86, 2.694, 5.558], [7.454, 6.96, 1.05], [1.116, 3.227, 4.019], [3.485, 1.522, 7.655], [4.223, 0.921, 4.829], [9.222, 8.024, 5.384], [9.422, 8.713, 9.625], [1.371, 2.483, 6.497], [8.623, 9.153, 2.904], [3.714, 3.664, 6.148], [6.425, 3.318, 6.819], [2.474, 3.712, 8.585], [6.343, 5.425, 8.732], [0.8, 1.138, 9.494], [1.353, 7.753, 7.994], [6.759, 6.898, 3.667], [6.871, 4.624, 2.307], [7.315, 0.535, 4.856], [4.288, 8.973, 2.248], [5.42, 5.543, 5.9], [5.846, 1.127, 1.954], [2.579, 8.153, 0.307], [3.947, 6.392, 3.763], [5.42, 8.374, 5.53], [8.178, 0.893, 0.084], [5.268, 2.826, 9.356], [3.757, 8.873, 8.003], [0.928, 6.053, 5.118], [9.111, 5.874, 2.771], [5.728, 0.674, 7.581]], "Si": [[1.882, 2.898, 2.543], [5.308, 3.955, 5.799], [4.787, 1.445, 8.715], [5.122, 9.884, 1.179], [2.73, 2.913, 7.229], [9.384, 0.35, 9.125], [7.511, 6.116, 2.393], [2.857, 7.712, 8.672], [0.4, 2.345, 5.222]], "Ta": [[4.239, 9.685, 6.313], [3.156, 7.333, 2.085], [7.676, 4.735, 7.638]]}}, "structure_relaxed_by_dft": {"cubic_cell_side_angstrom": 9.973, "positions_angstrom": {"Al": [[5.32, 6.808, 4.756], [9.928, 7.142, 8.95], [0.4, 5.322, 1.591], [8.709, 0.749, 3.69], [9.43, 6.355, 5.953]], "Mg": [[7.494, 8.566, 4.582], [0.534, 9.215, 6.421], [5.816, 6.972, 9.905], [0.287, 7.52, 3.664], [0.632, 3.278, 9.38], [2.442, 0.176, 3.931], [5.81, 1.46, 3.883], [7.872, 3.777, 4.154], [4.28, 4.631, 9.125], [7.604, 1.396, 6.681], [7.953, 8.913, 1.045], [4.885, 4.699, 2.622], [2.163, 0.257, 0.639], [2.312, 5.166, 4.194], [7.369, 2.257, 1.205]], "O": [[9.153, 0.349, 7.521], [4.446, 6.138, 1.205], [5.733, 3.417, 4.327], [3.194, 3.79, 2.818], [8.753, 3.626, 8.597], [2.118, 1.356, 2.307], [6.074, 8.918, 0.334], [1.877, 8.506, 3.032], [3.646, 6.337, 8.628], [0.362, 0.794, 4.62], [0.292, 5.796, 9.95], [0.87, 3.598, 1.429], [4.12, 0.619, 0.041], [8.93, 6.374, 7.695], [8.3, 2.247, 2.907], [8.134, 5.175, 5.702], [1.743, 6.075, 2.383], [2.456, 9.335, 5.81], [8.871, 2.69, 5.588], [7.475, 6.944, 1.047], [1.092, 3.245, 4.022], [3.459, 1.46, 7.645], [4.216, 0.888, 4.816], [9.211, 8.024, 5.4], [9.416, 8.706, 9.64], [1.375, 2.453, 6.484], [8.637, 9.143, 2.906], [3.752, 3.622, 6.197], [6.461, 3.321, 6.812], [2.442, 3.681, 8.568], [6.352, 5.448, 8.731], [0.797, 1.133, 9.507], [1.324, 7.768, 7.979], [6.762, 6.893, 3.668], [6.867, 4.617, 2.311], [7.324, 0.542, 4.852], [4.251, 9.044, 2.237], [5.413, 5.538, 5.907], [5.894, 1.12, 1.952], [2.562, 8.152, 0.296], [3.949, 6.396, 3.752], [5.418, 8.384, 5.509], [8.177, 0.899, 0.088], [5.199, 2.859, 9.298], [3.789, 8.786, 7.984], [0.925, 6.067, 5.11], [9.119, 5.878, 2.76], [5.736, 0.682, 7.599]], "Si": [[1.869, 2.919, 2.559], [5.322, 3.944, 5.805], [4.774, 1.45, 8.7], [5.142, 9.897, 1.169], [2.731, 2.868, 7.228], [9.382, 0.342, 9.136], [7.518, 6.103, 2.389], [2.826, 7.675, 8.655], [0.393, 2.334, 5.211]], "Ta": [[4.234, 9.683, 6.325], [3.15, 7.373, 2.073], [7.67, 4.745, 7.637]]}}, "run_times": ["a learned potential's quench at 7 K/ps in LAMMPS, 4 melts to a run, 4 runs (401 to 402 atoms): 3,930 to 5,103 s each on 4 vCPUs (AMD EPYC).", "a learned potential's quench of 6 small cells in LAMMPS (81 atoms): 215 s on 4 vCPUs (AMD EPYC).", "r²SCAN relaxation, 6 runs (78 to 81 atoms): 39 to 96 s each on 16 vCPUs (AMD EPYC, Intel Xeon).", "r²SCAN single point, 6 runs (78 to 81 atoms): 6 to 15 s each on 16 vCPUs (AMD EPYC, Intel Xeon).", "HSE06 single point, 6 runs (78 to 81 atoms): 14 to 26 s each on 16 vCPUs (AMD EPYC, Intel Xeon)."]}